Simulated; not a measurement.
{"series": "The ideal strength of rutile-type crystals in tension along [0 0 1]", "what_changes": "the crystal", "about": "These values are gathered from the members' own records, and the series may have further members that aren't given here. A pair of members is compared in the methods that have both. The methods disagree on it if two put it in opposite orders, each by more than any stated margin, and it's otherwise too close to tell if one is within that margin. Signs are counted likewise. A percentage is null where the mean size is within the margin. Agreement between methods doesn't show that they're right.", "quantities": [{"quantity": "the peak stress, in GPa", "methods_and_checks": [{"for": ["rutile-type MgF2", "rutile-type SiO2", "rutile-type TiO2", "rutile-type GeO2", "rutile-type SnO2"], "about": "The ideal strength is the first peak of the true stress against the engineering strain, along a path that keeps the cell's periodicity and the symmetry that the load leaves. It is an upper bound for a crystal with no defects, and real ones usually fail far below it. Each functional followed its own path in VASP 6.6.1 (a patched build), but any value of HSE06's is an estimate from a single point. On the cases calculated so far, the main method missed its check against published measurements, most of them taken from abstracts or at second hand: the limit in tension should be at least the strength of the best whiskers, nanowires and sheets, and was 2.4 times that at the median of 31 axes. But it was over 10% below in 5, mostly fcc metals along [1 1 0], whose measurements are themselves doubtful. Over all, the order was right in 84% of the pairs whose measurements differ by over 30%."}, {"for": ["rutile-type RuO2", "rutile-type IrO2"], "about": "The ideal strength is the first peak of the true stress against the engineering strain, along a path that keeps the cell's periodicity and the symmetry that the load leaves. It is an upper bound for a crystal with no defects, and real ones usually fail far below it. Each functional followed its own path in VASP 6.6.1 (a patched build). On the cases calculated so far, the main method missed its check against published measurements, most of them taken from abstracts or at second hand: the limit in tension should be at least the strength of the best whiskers, nanowires and sheets, and was 2.4 times that at the median of 31 axes. But it was over 10% below in 5, mostly fcc metals along [1 1 0], whose measurements are themselves doubtful. Over all, the order was right in 84% of the pairs whose measurements differ by over 30%."}], "members": [{"member": "rutile-type MgF2", "note": "In r²SCAN the path becomes unstable at about 18.9% strain and 21.2 GPa, which is 87% of its highest stress, by a soft phonon at q = (0.5, 0.5, 0.5). Beyond that the crystal would leave this path. It may fail there, or turn into a less symmetric form that carries more, which wasn't followed.", "r2SCAN": 24.4, "PBEsol": 22.3, "RPBE": 17.7, "HSE06": 22.9}, {"member": "rutile-type SiO2", "note": "In r²SCAN the path becomes unstable at about 15.8% strain and 59.5 GPa, which is 89% of its highest stress, by a soft phonon at q = (0.5, 0.5, 0.5). Beyond that the crystal would leave this path. It may fail there, or turn into a less symmetric form that carries more, which wasn't followed.", "r2SCAN": 66.7, "PBEsol": 63.0, "RPBE": 54.8, "HSE06": 68.3}, {"member": "rutile-type TiO2", "note": "In r²SCAN the path becomes unstable at about 0.83% strain and 3.24 GPa, which is 6% of its highest stress, by a soft phonon at Γ. Beyond that the crystal would leave this path. It may fail there, or turn into a less symmetric form that carries more, which wasn't followed.", "r2SCAN": 52.2, "PBEsol": 50.8, "RPBE": 41.8, "HSE06": 52.7}, {"member": "rutile-type GeO2", "note": "In r²SCAN the path becomes unstable at about 15.5% strain and 39.1 GPa, which is 91% of its highest stress, by a soft phonon at q = (0.5, 0.5, 0.5). Beyond that the crystal would leave this path. It may fail there, or turn into a less symmetric form that carries more, which wasn't followed.", "r2SCAN": 42.8, "PBEsol": 39.1, "RPBE": 31.5, "HSE06": 42.8}, {"member": "rutile-type RuO2", "note": "In r²SCAN the path becomes unstable at about 13.3% strain and 49.0 GPa, which is 84% of its highest stress, by a soft phonon at Γ. Beyond that the crystal would leave this path. It may fail there, or turn into a less symmetric form that carries more, which wasn't followed. That order isn't included.", "r2SCAN": 58.2, "PBEsol": 58.5, "RPBE": 45.8}, {"member": "rutile-type SnO2", "note": "In r²SCAN the path becomes unstable at about 20.3% strain and 34.4 GPa, which is 95% of its highest stress, by a soft phonon at q = (0, 0, 0.5). Beyond that the crystal would leave this path. It may fail there, or turn into a less symmetric form that carries more, which wasn't followed.", "r2SCAN": 36.0, "PBEsol": 33.4, "RPBE": 27.5, "HSE06": 36.6}, {"member": "rutile-type IrO2", "note": "In r²SCAN the path becomes unstable at about 14.0% strain and 62.6 GPa, which is 96% of its highest stress, by a soft phonon at Γ. Beyond that the crystal would leave this path. It may fail there, or turn into a less symmetric form that carries more, which wasn't followed. At the highest stress, r²SCAN has a state with moments of up to 0.7 μB that is 19.4 meV an atom lower. On the same structure its stress is about 58.1 GPa, against 65.1 without spin.", "r2SCAN": 65.1, "PBEsol": 59.2, "RPBE": 48.3}], "agreement": {"margin": 0.2, "all methods": {"on_each_member's_sign": {"agree": 7, "disagree": 0}, "on_each_pair's_order": {"agree": 21, "disagree": 0}}, "PBEsol against r2SCAN": {"on_each_member's_sign": {"agree": 7, "disagree": 0}, "on_each_pair's_order": {"agree": 21, "disagree": 0}, "mean_difference": -2.73, "mean_absolute_difference_as_percent_of_the_mean_size": 5.7, "mean_absolute_difference_in_changes_between_members_as_percent_of_their_mean_size": 12.4}, "RPBE against r2SCAN": {"on_each_member's_sign": {"agree": 7, "disagree": 0}, "on_each_pair's_order": {"agree": 21, "disagree": 0}, "mean_difference": -11.1, "mean_absolute_difference_as_percent_of_the_mean_size": 22.6, "mean_absolute_difference_in_changes_between_members_as_percent_of_their_mean_size": 19.8}, "HSE06 against r2SCAN": {"on_each_member's_sign": {"agree": 5, "disagree": 0}, "on_each_pair's_order": {"agree": 10, "disagree": 0}, "mean_difference": 0.24, "mean_absolute_difference_as_percent_of_the_mean_size": 1.9, "mean_absolute_difference_in_changes_between_members_as_percent_of_their_mean_size": 6.7}}}, {"quantity": "the strain at the peak, in per cent", "methods_and_checks": [{"for": ["rutile-type MgF2", "rutile-type SiO2", "rutile-type TiO2", "rutile-type GeO2", "rutile-type SnO2"], "about": "The ideal strength is the first peak of the true stress against the engineering strain, along a path that keeps the cell's periodicity and the symmetry that the load leaves. It is an upper bound for a crystal with no defects, and real ones usually fail far below it. Each functional followed its own path in VASP 6.6.1 (a patched build), but any value of HSE06's is an estimate from a single point. On the cases calculated so far, the main method missed its check against published measurements, most of them taken from abstracts or at second hand: the limit in tension should be at least the strength of the best whiskers, nanowires and sheets, and was 2.4 times that at the median of 31 axes. But it was over 10% below in 5, mostly fcc metals along [1 1 0], whose measurements are themselves doubtful. Over all, the order was right in 84% of the pairs whose measurements differ by over 30%."}, {"for": ["rutile-type RuO2", "rutile-type IrO2"], "about": "The ideal strength is the first peak of the true stress against the engineering strain, along a path that keeps the cell's periodicity and the symmetry that the load leaves. It is an upper bound for a crystal with no defects, and real ones usually fail far below it. Each functional followed its own path in VASP 6.6.1 (a patched build). On the cases calculated so far, the main method missed its check against published measurements, most of them taken from abstracts or at second hand: the limit in tension should be at least the strength of the best whiskers, nanowires and sheets, and was 2.4 times that at the median of 31 axes. But it was over 10% below in 5, mostly fcc metals along [1 1 0], whose measurements are themselves doubtful. Over all, the order was right in 84% of the pairs whose measurements differ by over 30%."}], "members": [{"member": "rutile-type MgF2", "note": "In r²SCAN the path becomes unstable at about 18.9% strain and 21.2 GPa, which is 87% of its highest stress, by a soft phonon at q = (0.5, 0.5, 0.5). Beyond that the crystal would leave this path. It may fail there, or turn into a less symmetric form that carries more, which wasn't followed.", "r2SCAN": 32.5, "PBEsol": 32.5, "RPBE": 30.0}, {"member": "rutile-type SiO2", "note": "In r²SCAN the path becomes unstable at about 15.8% strain and 59.5 GPa, which is 89% of its highest stress, by a soft phonon at q = (0.5, 0.5, 0.5). Beyond that the crystal would leave this path. It may fail there, or turn into a less symmetric form that carries more, which wasn't followed.", "r2SCAN": 25.0, "PBEsol": 25.0, "RPBE": 25.0}, {"member": "rutile-type TiO2", "note": "In r²SCAN the path becomes unstable at about 0.83% strain and 3.24 GPa, which is 6% of its highest stress, by a soft phonon at Γ. Beyond that the crystal would leave this path. It may fail there, or turn into a less symmetric form that carries more, which wasn't followed.", "r2SCAN": 35.0, "PBEsol": 37.5, "RPBE": 35.0}, {"member": "rutile-type GeO2", "note": "In r²SCAN the path becomes unstable at about 15.5% strain and 39.1 GPa, which is 91% of its highest stress, by a soft phonon at q = (0.5, 0.5, 0.5). Beyond that the crystal would leave this path. It may fail there, or turn into a less symmetric form that carries more, which wasn't followed.", "r2SCAN": 25.0, "PBEsol": 25.0, "RPBE": 22.5}, {"member": "rutile-type RuO2", "note": "In r²SCAN the path becomes unstable at about 13.3% strain and 49.0 GPa, which is 84% of its highest stress, by a soft phonon at Γ. Beyond that the crystal would leave this path. It may fail there, or turn into a less symmetric form that carries more, which wasn't followed. That order isn't included.", "r2SCAN": 21.2, "PBEsol": 20.0, "RPBE": 18.9}, {"member": "rutile-type SnO2", "note": "In r²SCAN the path becomes unstable at about 20.3% strain and 34.4 GPa, which is 95% of its highest stress, by a soft phonon at q = (0, 0, 0.5). Beyond that the crystal would leave this path. It may fail there, or turn into a less symmetric form that carries more, which wasn't followed.", "r2SCAN": 27.5, "PBEsol": 30.0, "RPBE": 27.5}, {"member": "rutile-type IrO2", "note": "In r²SCAN the path becomes unstable at about 14.0% strain and 62.6 GPa, which is 96% of its highest stress, by a soft phonon at Γ. Beyond that the crystal would leave this path. It may fail there, or turn into a less symmetric form that carries more, which wasn't followed. At the highest stress, r²SCAN has a state with moments of up to 0.7 μB that is 19.4 meV an atom lower. On the same structure its stress is about 58.1 GPa, against 65.1 without spin.", "r2SCAN": 17.5, "PBEsol": 17.5, "RPBE": 15.0}], "agreement": {"margin": 2.0, "all methods": {"on_each_member's_sign": {"agree": 7, "disagree": 0}, "on_each_pair's_order": {"agree": 20, "disagree": 0, "too_close_to_tell": 1}}, "PBEsol against r2SCAN": {"on_each_member's_sign": {"agree": 7, "disagree": 0}, "on_each_pair's_order": {"agree": 20, "disagree": 0, "too_close_to_tell": 1}, "mean_difference": 0.543, "mean_absolute_difference_as_percent_of_the_mean_size": 3.4, "mean_absolute_difference_in_changes_between_members_as_percent_of_their_mean_size": 20.7}, "RPBE against r2SCAN": {"on_each_member's_sign": {"agree": 7, "disagree": 0}, "on_each_pair's_order": {"agree": 20, "disagree": 0, "too_close_to_tell": 1}, "mean_difference": -1.4, "mean_absolute_difference_as_percent_of_the_mean_size": 5.3, "mean_absolute_difference_in_changes_between_members_as_percent_of_their_mean_size": 19.3}}}]}